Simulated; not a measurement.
{"material": "I4₁/amd YSi₂(101) on I-42d CuAlS₂(101)", "family": "metals on semiconductors and insulators", "design": {"substrate": "CuAlS2", "film": "YSi2", "fit": 1}, "method": "One abrupt interface between two stoichiometric slabs in vacuum, at 0 K, with the film strained to the substrate. Each crystal was relaxed beforehand in r²SCAN+rVV10 in VASP. The learned potential PET-MAD ranked its faces and endings, and with D3 chose the arrangement, and but for a ferromagnet set the film's thinning and inner displacements and each slab's far face, which DFT holds as they are. r²SCAN+rVV10 in our DFT code (PAW, 480 eV, dipole correction) relaxed up to 6 Å on each side of the interface, and the same atoms of each slab alone, for up to three pairs of endings. The values are those of the pair with the highest work of separation less what its two cuts cost in the potential. Band edges are those of the unstrained bulk crystals in HSE06, plus any spin–orbit shift from r²SCAN in VASP, lined up by the atoms' potentials in each slab's middle, and followed to the interface along any field there.", "check_against_measurements": {"summary": "The barriers were compared with published measurements on 249 pairs, whatever face was measured and with a pair's two barriers related by its measured gap, and were 0.45 eV off for electrons and 0.53 for holes (root mean square), with the largest misses on wide gaps. Their differences between two substrates under one metal beat predicting none, though for electrons only narrowly without the gaps of over 5 eV, but those between two metals on one substrate didn't: they were 0.44 eV off against 0.38, though 70% of those measured at 0.2 eV or more had the right sign. The works were compared with those of 62 pairs, mostly from liquid drops on ceramics or glass and then raised by 28% (the median by which the solid metals' calculated surface energies exceed their liquids' measured surface tensions), and were 0.76 J/m² too high on average, most of all on nitrides, SiC and diamond, and their differences were worse than predicting none (1.04 against 0.54 J/m²). The dipole is unchecked. Where two metals' barriers were calculated to differ by 0.65 eV or more, the measured difference was typically a third of that, so a ranking of metals is the calculation's, and may not hold in real contacts. The 25 electron barriers that were calculated at 0.6 eV or less, with 1.5 eV or more for holes, were 0.5 eV too low on average. About a fifth of the library was added after this comparison: most of its magnets, ordered alloys and semimetals, every crystal of over 24 atoms, and those with Pr, Nd or a noble gas. Eleven electron barriers with those metals, seven of them Cr's, were then 0.77 eV off, or 0.43 without Cr on BN, which was 2.2 eV too low. Three more were stopped unfinished.", "properties": {"electron barrier": {"bar": "missed, with an error in a change of substrate of 0.63 eV, against a bar of 0.40 and 1.31 for predicting no change", "least_change_taken_as_resolved": "0.65 eV"}, "hole barrier": {"bar": "missed, with an error in a change of substrate of 0.80 eV, against a bar of 0.40 and 1.71 for predicting no change", "least_change_taken_as_resolved": "0.8 eV"}}, "failed": {"a barrier's change between two metals on one substrate": "an error of 0.44 eV, against a bar of 0.40 and 0.38 for predicting no change", "work of separation": "an error in a change of 1.04 J/m², against a bar of 0.45 and 0.54 for predicting no change"}}, "warnings": ["Nothing tests whether the two crystals would react, or whether this interface could be grown. Other faces, endings or oxygen contents can give very different values."], "caution": "Some of these results are doubtful; see the notes after them.", "substrate": {"formula": "CuAlS2", "space_group": "I-42d", "lattice_lengths_A": [5.277, 5.277, 10.446], "face": "(101)", "cells_in_the_ending": 1, "outer_planes_before_relaxing": "Cu, S at 0.6 Å, Cu at 1.2 Å, S at 1.8 Å", "hse06_gap_eV": 3.14, "spin_orbit_coupling_included": true, "bare_ionisation_energy_eV": 6.24, "bare_electron_affinity_eV": 3.11}, "film": {"formula": "YSi2", "space_group": "I4_1/amd", "lattice_lengths_A": [3.953, 3.953, 14.593], "face": "(101)", "cells_in_the_ending": 1, "outer_planes_before_relaxing": "Si, Y at 0.6 Å, Y at 1.6 Å, Si at 2.2 Å", "bare_work_function_eV": 3.52}, "fit": "3 cells of YSi₂(101) on 3 of CuAlS₂(101), with [13-1] along [1-3-1], in 92.6 Å² and 168 atoms; the film is strained by +4.7% and −1.3% in the plane and −1.0% along its normal", "values": {"electron_barrier_eV": 1.69, "hole_barrier_eV": 1.45, "work_of_separation_J_per_m2": 1.35, "shortest_distance_across_A": 2.27, "interface_dipole_eV": -1.27}, "standard_errors": {}, "definitions": {"electron_barrier_eV": "The substrate's conduction edge less the Fermi level.", "hole_barrier_eV": "The Fermi level less the substrate's valence edge.", "work_of_separation_J_per_m2": "The energy to part the interface into two relaxed slabs, with the film still strained.", "shortest_distance_across_A": "The shortest distance between an atom of the substrate and one of the film.", "interface_dipole_eV": "How far joining raises the film's levels against the substrate's, from where a common vacuum level puts them."}, "search": ["the learned potential PET-MAD, with D3's dispersion, relaxed 120 placings of 6 pairs of endings, and has a work of separation of 1.43 J/m² for this one", "CuAlS₂ ends, before relaxing and in one cell of its face, in Cu, S at 0.6 Å, Cu at 1.2 Å, S at 1.8 Å", "YSi₂ ends, before relaxing and in one cell of its face, in Si, Y at 0.6 Å, Y at 1.6 Å, Si at 2.2 Å"], "other_endings": ["in the same DFT with YSi₂ ending in Y, Si at 0.6 Å, Si at 1.3 Å, Si at 1.6 Å, which ranks 0.26 J/m² behind: electron barrier 1.22 eV, hole barrier 1.92 eV, dipole −1.24 eV and work of separation 1.20 J/m²", "in the same DFT with CuAlS₂ ending in S, Al at 0.6 Å, S at 1.1 Å, Al at 1.7 Å, which ranks 0.44 J/m² behind: electron barrier 1.70 eV, hole barrier 1.43 eV, dipole −1.56 eV and work of separation 0.91 J/m²"], "bonding": "shortest distance across 2.27 Å (Si–Cu, the film's atom first); contacts within 1.17 times their covalent radii and 0.7 Å of both atoms' shortest: Si–Cu 7.6 per nm² at 2.27–2.44 Å, Y–S 8.6 per nm² at 2.63–3.36 Å, Y–Cu 4.3 per nm² at 2.84–2.97 Å", "structure": {"cell_A": [[7.916, 5.852, 0.0], [-7.916, 5.852, 0.0], [0.0, 0.0, 48.0]], "symbols": "S Al S Al S Cu S Cu S Al S Al S Cu S Cu S Al S Al S Cu S Cu S Al S Al S Cu S Cu S Al S Al S Cu S Cu S Al S Al S Cu S Cu S Al S Al S Cu S Cu S Al S Al S Cu S Cu S Al S Al S Cu S Cu S Al S Al S Cu S Cu S Al S Al S Cu S Cu S Al S Al S Cu S Cu Si Si Si Y Y Si Si Si Si Y Y Si Si Si Si Y Y Si Si Si Si Y Y Si Si Si Si Y Y Si Si Si Si Y Y Si Si Si Si Y Y Si Si Si Si Y Y Si Si Si Si Y Y Si Si Si Si Y Y Si Si Si Si Y Y Si Si Si Si Y Y Si", "substrate_atoms": 96, "positions_from_the_learned_potential_A": [[-1.31, 7.48, 7.39], [-0.41, 9.06, 8.55], [-3.97, 5.18, 8.33], [2.65, 6.82, 9.03], [1.41, 8.64, 9.74], [-5.12, 4.57, 10.19], [-1.35, 6.27, 10.85], [-0.04, 8.06, 11.4], [-3.95, 4.0, 12.07], [-0.0, 11.61, 12.62], [1.35, 7.52, 13.21], [2.64, 9.28, 13.8], [-6.6, 5.17, 14.36], [-0.0, 6.94, 14.98], [3.92, 8.71, 15.57], [-0.0, 10.47, 16.16], [1.32, 6.39, 16.77], [2.64, 8.13, 17.33], [1.35, 9.89, 17.92], [-5.28, 5.8, 18.51], [-1.32, 7.55, 19.07], [-0.0, 9.32, 19.69], [-3.91, 5.27, 20.2], [2.64, 6.98, 20.84], [1.34, 8.76, 21.46], [-5.29, 4.73, 21.88], [-1.31, 6.41, 22.73], [0.16, 8.06, 23.26], [-3.92, 4.11, 23.54], [-2.45, 5.55, 24.73], [1.23, 7.79, 25.29], [3.14, 9.04, 25.42], [1.33, 1.63, 7.39], [2.22, 3.2, 8.55], [6.58, 5.18, 8.33], [-2.63, 6.82, 9.03], [-3.87, 8.64, 9.74], [5.43, 4.57, 10.19], [-6.63, 6.27, 10.85], [2.6, 2.21, 11.4], [-1.31, 9.86, 12.07], [2.64, 5.75, 12.62], [-3.92, 7.52, 13.21], [-2.64, 9.28, 13.8], [3.96, 5.17, 14.36], [-5.28, 6.94, 14.98], [-1.35, 8.71, 15.57], [2.64, 4.61, 16.16], [-3.96, 6.39, 16.77], [-2.64, 8.13, 17.33], [3.99, 4.04, 17.92], [5.28, 5.8, 18.51], [1.32, 1.7, 19.07], [2.64, 3.47, 19.69], [6.57, 5.25, 20.3], [-2.66, 7.11, 20.93], [3.83, 2.91, 21.62], [5.21, 4.6, 22.0], [-6.22, 6.6, 22.58], [2.84, 2.49, 23.9], [-1.26, 9.78, 23.7], [-0.02, 11.56, 23.54], [1.96, 1.54, 25.96], [4.82, 3.56, 25.07], [3.97, 7.48, 7.39], [-3.05, 3.2, 8.55], [1.31, 5.18, 8.33], [0.01, 0.97, 9.03], [-1.23, 2.79, 9.74], [0.16, 4.57, 10.19], [3.93, 6.27, 10.85], [-2.68, 2.21, 11.4], [1.33, 4.0, 12.07], [-2.64, 5.75, 12.62], [-1.28, 1.66, 13.21], [-0.0, 3.42, 13.8], [-1.32, 5.17, 14.36], [5.28, 6.94, 14.98], [1.28, 2.85, 15.57], [-2.64, 4.61, 16.16], [6.6, 6.39, 16.77], [-0.0, 2.28, 17.33], [-1.28, 4.04, 17.92], [-0.0, 5.8, 18.51], [3.96, 7.55, 19.07], [-2.64, 3.47, 19.69], [1.28, 5.23, 20.28], [0.1, 1.08, 20.94], [-1.25, 2.91, 21.33], [-0.01, 4.68, 22.04], [3.9, 6.36, 22.65], [-2.67, 2.29, 22.96], [1.2, 4.26, 23.94], [3.19, 5.35, 24.71], [-1.17, 1.54, 24.36], [-0.77, 3.68, 24.91], [-2.02, 5.55, 40.61], [-3.24, 7.5, 40.25], [2.27, 5.56, 39.75], [-0.07, 7.5, 39.13], [-3.86, 5.55, 38.05], [1.74, 5.55, 37.48], [-0.65, 5.55, 36.89], [-1.99, 7.5, 36.57], [3.54, 5.56, 35.91], [1.06, 7.5, 35.28], [-2.64, 5.56, 34.35], [2.79, 5.54, 33.7], [0.41, 5.56, 33.08], [-0.91, 7.5, 32.78], [-3.29, 7.52, 32.16], [2.1, 7.52, 31.47], [-1.46, 5.6, 30.61], [-4.07, 7.5, 29.91], [1.54, 5.59, 29.17], [0.18, 7.57, 29.0], [-2.2, 7.5, 28.38], [3.45, 7.51, 27.8], [-0.28, 5.77, 26.75], [-2.66, 7.44, 26.09], [-2.02, 9.45, 40.61], [4.67, 5.55, 40.25], [2.27, 9.46, 39.75], [-0.07, 11.41, 39.13], [4.06, 3.6, 38.05], [1.74, 9.45, 37.48], [-0.65, 9.45, 36.89], [5.93, 5.55, 36.57], [-4.37, 3.61, 35.91], [-6.86, 5.55, 35.28], [-2.64, 9.46, 34.35], [2.79, 9.44, 33.7], [0.41, 9.46, 33.08], [7.01, 5.55, 32.78], [4.62, 5.57, 32.16], [-5.81, 5.54, 31.5], [-1.57, 9.43, 30.61], [3.81, 5.5, 29.98], [1.59, 9.48, 29.17], [0.14, 11.36, 28.98], [5.58, 5.46, 28.47], [-4.6, 5.66, 27.64], [-0.6, 9.46, 26.74], [5.0, 5.57, 26.25], [-2.02, 1.65, 40.61], [-3.24, 3.6, 40.25], [-5.64, 7.51, 39.75], [-0.07, 3.6, 39.13], [4.06, 7.5, 38.05], [1.74, 1.65, 37.48], [-0.65, 1.65, 36.89], [-1.99, 3.6, 36.57], [-4.37, 7.51, 35.91], [1.06, 3.6, 35.28], [5.28, 7.51, 34.35], [-5.12, 7.49, 33.7], [0.41, 1.65, 33.08], [-0.91, 3.6, 32.78], [-3.29, 3.62, 32.16], [2.08, 3.59, 31.5], [-1.56, 1.65, 30.6], [-4.02, 3.66, 29.93], [1.46, 1.62, 29.36], [0.24, 3.62, 28.94], [-2.14, 3.71, 28.5], [3.25, 3.46, 27.58], [-0.63, 1.57, 26.94], [-2.7, 3.72, 26.29]], "relaxed_positions_A": [[-1.31, 7.48, 7.39], [-0.41, 9.06, 8.55], [-3.97, 5.18, 8.33], [2.65, 6.82, 9.03], [1.41, 8.64, 9.74], [-5.12, 4.57, 10.19], [-1.35, 6.27, 10.85], [-0.04, 8.06, 11.4], [-3.95, 4.0, 12.07], [0.0, 11.61, 12.62], [1.35, 7.52, 13.21], [2.64, 9.28, 13.8], [-6.6, 5.17, 14.36], [0.0, 6.94, 14.98], [3.92, 8.71, 15.57], [0.0, 10.47, 16.16], [1.32, 6.39, 16.77], [2.64, 8.13, 17.33], [1.35, 9.89, 17.92], [-5.28, 5.8, 18.51], [-1.32, 7.55, 19.07], [0.0, 9.32, 19.69], [-3.92, 5.26, 20.21], [2.64, 6.96, 20.85], [1.34, 8.75, 21.47], [-5.29, 4.72, 21.9], [-1.31, 6.4, 22.73], [0.14, 8.06, 23.27], [-3.9, 4.08, 23.53], [-2.47, 5.57, 24.77], [1.21, 7.79, 25.29], [3.11, 9.02, 25.42], [1.33, 1.63, 7.39], [2.22, 3.2, 8.55], [6.58, 5.18, 8.33], [-2.63, 6.82, 9.03], [-3.87, 8.64, 9.74], [5.43, 4.57, 10.19], [-6.63, 6.27, 10.85], [2.6, 2.21, 11.4], [-1.31, 9.86, 12.07], [2.64, 5.75, 12.62], [-3.92, 7.52, 13.21], [-2.64, 9.28, 13.8], [3.96, 5.17, 14.36], [-5.28, 6.94, 14.98], [-1.35, 8.71, 15.57], [2.64, 4.61, 16.16], [-3.96, 6.39, 16.77], [-2.64, 8.13, 17.33], [3.99, 4.04, 17.92], [5.28, 5.8, 18.51], [1.32, 1.7, 19.07], [2.64, 3.47, 19.69], [6.57, 5.25, 20.3], [-2.66, 7.1, 20.93], [3.84, 2.91, 21.61], [5.22, 4.59, 22.0], [-6.21, 6.61, 22.58], [2.84, 2.5, 23.96], [-1.25, 9.79, 23.7], [-0.02, 11.57, 23.53], [1.96, 1.5, 25.97], [4.82, 3.56, 25.1], [3.97, 7.48, 7.39], [-3.05, 3.2, 8.55], [1.31, 5.18, 8.33], [0.01, 0.97, 9.03], [-1.23, 2.79, 9.74], [0.16, 4.57, 10.19], [3.93, 6.27, 10.85], [-2.68, 2.21, 11.4], [1.33, 4.0, 12.07], [-2.64, 5.75, 12.62], [-1.28, 1.66, 13.21], [0.0, 3.42, 13.8], [-1.32, 5.17, 14.36], [5.28, 6.94, 14.98], [1.28, 2.85, 15.57], [-2.64, 4.61, 16.16], [6.6, 6.39, 16.77], [0.0, 2.28, 17.33], [-1.28, 4.04, 17.92], [0.0, 5.8, 18.51], [3.96, 7.55, 19.07], [-2.64, 3.47, 19.69], [1.27, 5.23, 20.29], [0.12, 1.08, 20.94], [-1.24, 2.92, 21.34], [-0.01, 4.67, 22.06], [3.9, 6.33, 22.65], [-2.67, 2.26, 22.94], [1.19, 4.25, 23.97], [3.17, 5.35, 24.73], [-1.2, 1.52, 24.4], [-0.81, 3.69, 24.9], [-2.1, 5.56, 40.64], [-3.33, 7.51, 40.28], [2.19, 5.57, 39.78], [-0.15, 7.51, 39.16], [-3.94, 5.56, 38.09], [1.65, 5.56, 37.51], [-0.73, 5.56, 36.92], [-2.07, 7.52, 36.6], [3.46, 5.57, 35.94], [0.97, 7.51, 35.31], [-2.72, 5.57, 34.38], [2.71, 5.55, 33.73], [0.33, 5.57, 33.11], [-0.99, 7.51, 32.81], [-3.38, 7.53, 32.19], [2.01, 7.53, 31.5], [-1.5, 5.59, 30.61], [-4.05, 7.5, 29.94], [1.53, 5.59, 29.22], [0.18, 7.55, 29.03], [-2.2, 7.51, 28.41], [3.39, 7.52, 27.83], [-0.33, 5.73, 26.82], [-2.65, 7.45, 26.14], [-2.1, 9.46, 40.64], [4.59, 5.56, 40.28], [2.19, 9.47, 39.78], [-0.15, 11.42, 39.16], [3.97, 3.61, 38.09], [1.65, 9.46, 37.51], [-0.73, 9.46, 36.92], [5.84, 5.56, 36.6], [-4.46, 3.62, 35.94], [-6.94, 5.56, 35.31], [-2.72, 9.47, 34.38], [2.71, 9.45, 33.73], [0.33, 9.47, 33.11], [6.92, 5.56, 32.81], [4.54, 5.58, 32.19], [-5.9, 5.56, 31.52], [-1.59, 9.44, 30.6], [3.8, 5.51, 29.99], [1.52, 9.5, 29.19], [0.1, 11.4, 29.0], [5.58, 5.5, 28.47], [-4.54, 5.68, 27.69], [-0.6, 9.46, 26.79], [4.96, 5.6, 26.25], [-2.1, 1.66, 40.64], [-3.33, 3.61, 40.28], [-5.73, 7.52, 39.78], [-0.15, 3.61, 39.16], [3.97, 7.51, 38.09], [1.65, 1.66, 37.51], [-0.73, 1.66, 36.92], [-2.07, 3.61, 36.6], [-4.46, 7.52, 35.94], [0.97, 3.61, 35.31], [5.2, 7.52, 34.38], [-5.21, 7.5, 33.73], [0.33, 1.66, 33.11], [-0.99, 3.61, 32.81], [-3.38, 3.63, 32.19], [2.01, 3.6, 31.52], [-1.58, 1.66, 30.63], [-4.07, 3.66, 29.96], [1.49, 1.63, 29.37], [0.23, 3.62, 28.94], [-2.17, 3.68, 28.54], [3.28, 3.47, 27.64], [-0.62, 1.6, 26.96], [-2.72, 3.7, 26.32]], "largest_force_eV_per_A": 0.018}, "notes_on_the_results": {"known_limit": "The crystals have begun to react or mix, which the values include, where atoms have lost at least half of their shortest bonds to their own crystal and are bonded to the other: 1 S of CuAlS₂ (from Cu to Y) and 1 Cu of CuAlS₂ (from S to Si). Against measurements of liquid metals on crystals with a gap, this method's works of separation did worse than predicting no change. They are those of ideal, clean faces, and can be many times the measured ones, above all on diamond, SiC and nitrides. Where a line on other endings gives only their values, their warnings weren't printed. Such an ending may have a field, charge in its bands, next to no gap or rearranged atoms, as about half of those in a test of junctions did. Our DFT code often warns that a k-mesh, which is shifted off Γ, lacks the crystal's symmetry. For 107 bulk crystals with that warning, the HSE06 gaps were within 0.1 eV of VASP's. Its effect on the slabs is untested.", "warnings": ["The interface has rearranged, moving an atom of S in CuAlS₂ by 2.2 Å. The work includes that, and another search could end elsewhere."]}, "run_times": ["structure search with the learned potential PET-MAD and D3 (168 atoms): 582 s on 16 vCPUs (AMD EPYC).", "r²SCAN+rVV10 potentials and edges of a bulk crystal in our DFT code (8 atoms): 6 s on 16 vCPUs (AMD EPYC).", "HSE06 band edges of a bulk crystal in our DFT code (8 atoms): 15 s on 16 vCPUs (AMD EPYC).", "r²SCAN+rVV10 relaxation of a slab in our DFT code, 7 runs (72 to 168 atoms): 36 to 578 s each on 16 vCPUs (AMD EPYC, Intel Xeon).", "r²SCAN+rVV10 single point of a slab in our DFT code, 7 runs (72 to 168 atoms): 56 to 1,074 s each on 16 vCPUs (AMD EPYC, Intel Xeon)."]}